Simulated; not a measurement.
{"series": "Solutes and the host's own atoms diffusing along the Σ5 (001) twist boundary of Al (fcc)", "what_changes": "the moving element", "about": "These values are gathered from the members' own records, and the series may have further members that aren't given here. A pair of members is compared in the methods that have both. The methods disagree on it if two put it in opposite orders, each by more than any stated margin, and it's otherwise too close to tell if one is within that margin. Signs are counted likewise. A percentage is null where the mean size is within the margin. Agreement between methods doesn't show that they're right.", "quantities": [{"quantity": "activation energy in the easiest direction, in eV", "methods_and_checks": ["r²SCAN forms and saddles in the DFT code, from a learned potential's search, with the other methods as single points on those structures, scaled to their own lattices. They're at 0 K, with one defect in a small periodic cell. Each activation energy counts from the lowest state in its own cell, so a boundary that binds the mover can have a higher one than the crystal and still carry more. H, B, C, N and O were made to travel only as interstitials. This sort missed its lab check, of activation energies in metals. Differences between guests in one metal were off by 0.41 eV, or 148% of their measured size. Differences between metals' self-diffusion were off by 0.50 eV, or 54% of their measured size. Most guests' measurements are of the triple product, which includes segregation, and were compared with the route's top over the guest in the perfect crystal. The median of three of our higher-energy boundaries stood for a polycrystal. Each was taken in its easiest direction, though a real polycrystal needs the harder ones too."], "members": [{"member": "H", "r²SCAN": 0.27, "PBEsol": 0.2, "RPBE": 0.21}, {"member": "O", "r²SCAN": 0.73, "PBEsol": 0.66, "RPBE": 0.62}, {"member": "Mg", "note": "For Mg in place of Al, with one Al vacancy, at the boundary: at its highest point along [-130] the two sides have sheared by 0.4 Å, which one defect couldn't do to a wide boundary, so that barrier may depend on the cell's width. For Mg as an interstitial, or on a site beside an interstitial Al atom, at the boundary: at its highest point in either direction the two sides have sheared by 0.4 Å, which one defect couldn't do to a wide boundary, so that barrier may depend on the cell's width.", "r²SCAN": 1.0, "PBEsol": 0.91, "RPBE": 0.85}, {"member": "Al's own atoms", "r²SCAN": 0.69, "PBEsol": 0.58, "RPBE": 0.54}, {"member": "Si", "r²SCAN": 0.84, "PBEsol": 0.81, "RPBE": 0.71}, {"member": "Ti", "note": "For Ti in place of Al, with one Al vacancy, at the boundary: at its highest point in either direction the two sides have sheared by 0.6 Å, which one defect couldn't do to a wide boundary, so that barrier may depend on the cell's width. ", "r²SCAN": 1.81, "PBEsol": 1.68, "RPBE": 1.58}, {"member": "Cu", "note": "For Cu in place of Al, with one Al vacancy, at the boundary: in its lowest form the two sides have sheared by 0.5 Å, which one defect couldn't do to a wide boundary, so its energy depends on the cell's coverage. For Cu in place of Al, with one Al vacancy, at the boundary: its highest hop along [310] moves 4 atoms at once, by 6.9 Å in all, in a cell only 8.9 Å wide, so its barrier may depend on that width.", "r²SCAN": 0.98, "PBEsol": 0.8, "RPBE": 0.82}], "agreement": {"margin": 0.05, "all methods": {"on_each_member's_sign": {"agree": 7, "disagree": 0}, "on_each_pair's_order": {"agree": 18, "disagree": 0, "too_close_to_tell": 3}}, "PBEsol against r²SCAN": {"on_each_member's_sign": {"agree": 7, "disagree": 0}, "on_each_pair's_order": {"agree": 18, "disagree": 0, "too_close_to_tell": 3}, "mean_difference": -0.0971, "mean_absolute_difference_as_percent_of_the_mean_size": 10.8, "mean_absolute_difference_in_changes_between_members_as_percent_of_their_mean_size": 11.1}, "RPBE against r²SCAN": {"on_each_member's_sign": {"agree": 7, "disagree": 0}, "on_each_pair's_order": {"agree": 19, "disagree": 0, "too_close_to_tell": 2}, "mean_difference": -0.141, "mean_absolute_difference_as_percent_of_the_mean_size": 15.7, "mean_absolute_difference_in_changes_between_members_as_percent_of_their_mean_size": 11.5}}}, {"quantity": "segregation energy of the lowest state, in eV (negative where it's bound)", "methods_and_checks": [{"for": ["H", "O", "Mg", "Si", "Cu"], "about": "r²SCAN forms and saddles in the DFT code, from a learned potential's search, with the other methods as single points on those structures, scaled to their own lattices. They're at 0 K, with one defect in a small periodic cell. Each activation energy counts from the lowest state in its own cell, so a boundary that binds the mover can have a higher one than the crystal and still carry more. H, B, C, N and O were made to travel only as interstitials. This sort missed its lab check, of activation energies in metals. Differences between guests in one metal were off by 0.41 eV, or 148% of their measured size. Differences between metals' self-diffusion were off by 0.50 eV, or 54% of their measured size. Most guests' measurements are of the triple product, which includes segregation, and were compared with the route's top over the guest in the perfect crystal. The median of three of our higher-energy boundaries stood for a polycrystal. Each was taken in its easiest direction, though a real polycrystal needs the harder ones too."}, {"for": ["Ti"], "about": "r²SCAN forms and saddles in the DFT code, from a learned potential's search, with the other methods as single points on those structures, scaled to their own lattices. They're at 0 K, with one defect in a small periodic cell. Each activation energy counts from the lowest state in its own cell, so a boundary that binds the mover can have a higher one than the crystal and still carry more. H, B, C, N and O were made to travel only as interstitials. This sort missed its lab check, of activation energies in metals. Differences between guests in one metal were off by 0.41 eV, or 148% of their measured size. Differences between metals' self-diffusion were off by 0.50 eV, or 54% of their measured size. Most guests' measurements are of the triple product, which includes segregation, and were compared with the route's top over the guest in the perfect crystal. The median of three of our higher-energy boundaries stood for a polycrystal. Each was taken in its easiest direction, though a real polycrystal needs the harder ones too. The perfect crystal's energy, from which a segregation energy counts, is corrected to a cell of 256 sites, by r²SCAN's change there, in every method. Ti in Al still feels its images in these cells. "}], "members": [{"member": "H", "r²SCAN": -0.35, "PBEsol": -0.27, "RPBE": -0.26}, {"member": "O", "r²SCAN": -0.19, "PBEsol": -0.14, "RPBE": -0.14}, {"member": "Mg", "note": "For Mg in place of Al, with one Al vacancy, at the boundary: at its highest point along [-130] the two sides have sheared by 0.4 Å, which one defect couldn't do to a wide boundary, so that barrier may depend on the cell's width. For Mg as an interstitial, or on a site beside an interstitial Al atom, at the boundary: at its highest point in either direction the two sides have sheared by 0.4 Å, which one defect couldn't do to a wide boundary, so that barrier may depend on the cell's width.", "r²SCAN": -0.24, "PBEsol": -0.21, "RPBE": -0.21}, {"member": "Si", "r²SCAN": -0.27, "PBEsol": -0.2, "RPBE": -0.2}, {"member": "Ti", "note": "For Ti in place of Al, with one Al vacancy, at the boundary: at its highest point in either direction the two sides have sheared by 0.6 Å, which one defect couldn't do to a wide boundary, so that barrier may depend on the cell's width. ", "r²SCAN": -0.26, "PBEsol": -0.22, "RPBE": -0.21}, {"member": "Cu", "note": "For Cu in place of Al, with one Al vacancy, at the boundary: in its lowest form the two sides have sheared by 0.5 Å, which one defect couldn't do to a wide boundary, so its energy depends on the cell's coverage. For Cu in place of Al, with one Al vacancy, at the boundary: its highest hop along [310] moves 4 atoms at once, by 6.9 Å in all, in a cell only 8.9 Å wide, so its barrier may depend on that width.", "r²SCAN": -0.28, "PBEsol": -0.28, "RPBE": -0.22}], "agreement": {"margin": 0.05, "all methods": {"on_each_member's_sign": {"agree": 6, "disagree": 0}, "on_each_pair's_order": {"agree": 5, "disagree": 0, "too_close_to_tell": 10}}, "PBEsol against r²SCAN": {"on_each_member's_sign": {"agree": 6, "disagree": 0}, "on_each_pair's_order": {"agree": 6, "disagree": 0, "too_close_to_tell": 9}, "mean_difference": 0.045, "mean_absolute_difference_as_percent_of_the_mean_size": 17.0, "mean_absolute_difference_in_changes_between_members_as_percent_of_their_mean_size": 57.0}, "RPBE against r²SCAN": {"on_each_member's_sign": {"agree": 6, "disagree": 0}, "on_each_pair's_order": {"agree": 5, "disagree": 0, "too_close_to_tell": 10}, "mean_difference": 0.0583, "mean_absolute_difference_as_percent_of_the_mean_size": 22.0, "mean_absolute_difference_in_changes_between_members_as_percent_of_their_mean_size": 39.8}}}, {"quantity": "activation energy in the easiest direction less the perfect crystal's, in eV", "methods_and_checks": ["r²SCAN forms and saddles in the DFT code, from a learned potential's search, with the other methods as single points on those structures, scaled to their own lattices. They're at 0 K, with one defect in a small periodic cell. Each activation energy counts from the lowest state in its own cell, so a boundary that binds the mover can have a higher one than the crystal and still carry more. H, B, C, N and O were made to travel only as interstitials. This sort missed its lab check, of activation energies in metals. Differences between guests in one metal were off by 0.41 eV, or 148% of their measured size. Differences between metals' self-diffusion were off by 0.50 eV, or 54% of their measured size. Most guests' measurements are of the triple product, which includes segregation, and were compared with the route's top over the guest in the perfect crystal. The median of three of our higher-energy boundaries stood for a polycrystal. Each was taken in its easiest direction, though a real polycrystal needs the harder ones too."], "members": [{"member": "H", "r²SCAN": 0.06, "PBEsol": 0.02, "RPBE": 0.03}, {"member": "O", "r²SCAN": -0.51, "PBEsol": -0.38, "RPBE": -0.39}, {"member": "Mg", "note": "For Mg in place of Al, with one Al vacancy, at the boundary: at its highest point along [-130] the two sides have sheared by 0.4 Å, which one defect couldn't do to a wide boundary, so that barrier may depend on the cell's width. For Mg as an interstitial, or on a site beside an interstitial Al atom, at the boundary: at its highest point in either direction the two sides have sheared by 0.4 Å, which one defect couldn't do to a wide boundary, so that barrier may depend on the cell's width.", "r²SCAN": -0.44, "PBEsol": -0.41, "RPBE": -0.33}, {"member": "Al's own atoms", "r²SCAN": -0.82, "PBEsol": -0.81, "RPBE": -0.71}, {"member": "Si", "r²SCAN": -0.51, "PBEsol": -0.47, "RPBE": -0.4}, {"member": "Ti", "note": "For Ti in place of Al, with one Al vacancy, at the boundary: at its highest point in either direction the two sides have sheared by 0.6 Å, which one defect couldn't do to a wide boundary, so that barrier may depend on the cell's width. ", "r²SCAN": -0.51, "PBEsol": -0.59, "RPBE": -0.48}, {"member": "Cu", "note": "For Cu in place of Al, with one Al vacancy, at the boundary: in its lowest form the two sides have sheared by 0.5 Å, which one defect couldn't do to a wide boundary, so its energy depends on the cell's coverage. For Cu in place of Al, with one Al vacancy, at the boundary: its highest hop along [310] moves 4 atoms at once, by 6.9 Å in all, in a cell only 8.9 Å wide, so its barrier may depend on that width.", "r²SCAN": -0.4, "PBEsol": -0.54, "RPBE": -0.32}], "agreement": {"margin": 0.05, "all methods": {"on_each_member's_sign": {"agree": 6, "disagree": 0, "too_close_to_tell": 1}, "on_each_pair's_order": {"agree": 13, "disagree": 2, "too_close_to_tell": 6}}, "PBEsol against r²SCAN": {"on_each_member's_sign": {"agree": 6, "disagree": 0, "too_close_to_tell": 1}, "on_each_pair's_order": {"agree": 13, "disagree": 2, "too_close_to_tell": 6}, "mean_difference": -0.00714, "mean_absolute_difference_as_percent_of_the_mean_size": 14.5, "mean_absolute_difference_in_changes_between_members_as_percent_of_their_mean_size": 38.2}, "RPBE against r²SCAN": {"on_each_member's_sign": {"agree": 6, "disagree": 0, "too_close_to_tell": 1}, "on_each_pair's_order": {"agree": 17, "disagree": 0, "too_close_to_tell": 4}, "mean_difference": 0.0757, "mean_absolute_difference_as_percent_of_the_mean_size": 18.2, "mean_absolute_difference_in_changes_between_members_as_percent_of_their_mean_size": 21.8}}}, {"quantity": "activation energy of that mover's dilute flux in the easiest direction less the perfect crystal's, in eV (with the segregation energy counted)", "methods_and_checks": [{"for": ["H", "O", "Mg", "Si", "Cu"], "about": "r²SCAN forms and saddles in the DFT code, from a learned potential's search, with the other methods as single points on those structures, scaled to their own lattices. They're at 0 K, with one defect in a small periodic cell. Each activation energy counts from the lowest state in its own cell, so a boundary that binds the mover can have a higher one than the crystal and still carry more. H, B, C, N and O were made to travel only as interstitials. This sort missed its lab check, of activation energies in metals. Differences between guests in one metal were off by 0.41 eV, or 148% of their measured size. Differences between metals' self-diffusion were off by 0.50 eV, or 54% of their measured size. Most guests' measurements are of the triple product, which includes segregation, and were compared with the route's top over the guest in the perfect crystal. The median of three of our higher-energy boundaries stood for a polycrystal. Each was taken in its easiest direction, though a real polycrystal needs the harder ones too."}, {"for": ["Ti"], "about": "r²SCAN forms and saddles in the DFT code, from a learned potential's search, with the other methods as single points on those structures, scaled to their own lattices. They're at 0 K, with one defect in a small periodic cell. Each activation energy counts from the lowest state in its own cell, so a boundary that binds the mover can have a higher one than the crystal and still carry more. H, B, C, N and O were made to travel only as interstitials. This sort missed its lab check, of activation energies in metals. Differences between guests in one metal were off by 0.41 eV, or 148% of their measured size. Differences between metals' self-diffusion were off by 0.50 eV, or 54% of their measured size. Most guests' measurements are of the triple product, which includes segregation, and were compared with the route's top over the guest in the perfect crystal. The median of three of our higher-energy boundaries stood for a polycrystal. Each was taken in its easiest direction, though a real polycrystal needs the harder ones too. The perfect crystal's energy, from which a segregation energy counts, is corrected to a cell of 256 sites, by r²SCAN's change there, in every method. Ti in Al still feels its images in these cells. "}], "members": [{"member": "H", "r²SCAN": -0.28, "PBEsol": -0.25, "RPBE": -0.22}, {"member": "O", "r²SCAN": -0.7, "PBEsol": -0.52, "RPBE": -0.53}, {"member": "Mg", "note": "For Mg in place of Al, with one Al vacancy, at the boundary: at its highest point along [-130] the two sides have sheared by 0.4 Å, which one defect couldn't do to a wide boundary, so that barrier may depend on the cell's width. For Mg as an interstitial, or on a site beside an interstitial Al atom, at the boundary: at its highest point in either direction the two sides have sheared by 0.4 Å, which one defect couldn't do to a wide boundary, so that barrier may depend on the cell's width.", "r²SCAN": -0.69, "PBEsol": -0.62, "RPBE": -0.55}, {"member": "Si", "r²SCAN": -0.78, "PBEsol": -0.66, "RPBE": -0.6}, {"member": "Ti", "note": "For Ti in place of Al, with one Al vacancy, at the boundary: at its highest point in either direction the two sides have sheared by 0.6 Å, which one defect couldn't do to a wide boundary, so that barrier may depend on the cell's width. ", "r²SCAN": -0.77, "PBEsol": -0.81, "RPBE": -0.69}, {"member": "Cu", "note": "For Cu in place of Al, with one Al vacancy, at the boundary: in its lowest form the two sides have sheared by 0.5 Å, which one defect couldn't do to a wide boundary, so its energy depends on the cell's coverage. For Cu in place of Al, with one Al vacancy, at the boundary: its highest hop along [310] moves 4 atoms at once, by 6.9 Å in all, in a cell only 8.9 Å wide, so its barrier may depend on that width.", "r²SCAN": -0.68, "PBEsol": -0.82, "RPBE": -0.54}], "agreement": {"margin": 0.05, "all methods": {"on_each_member's_sign": {"agree": 6, "disagree": 0}, "on_each_pair's_order": {"agree": 8, "disagree": 1, "too_close_to_tell": 6}}, "PBEsol against r²SCAN": {"on_each_member's_sign": {"agree": 6, "disagree": 0}, "on_each_pair's_order": {"agree": 8, "disagree": 1, "too_close_to_tell": 6}, "mean_difference": 0.0367, "mean_absolute_difference_as_percent_of_the_mean_size": 14.9, "mean_absolute_difference_in_changes_between_members_as_percent_of_their_mean_size": 76.3}, "RPBE against r²SCAN": {"on_each_member's_sign": {"agree": 6, "disagree": 0}, "on_each_pair's_order": {"agree": 10, "disagree": 0, "too_close_to_tell": 5}, "mean_difference": 0.128, "mean_absolute_difference_as_percent_of_the_mean_size": 19.7, "mean_absolute_difference_in_changes_between_members_as_percent_of_their_mean_size": 31.3}}}]}